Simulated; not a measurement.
{"formula": "Ca4MgPt", "space_group": "F-43m", "property": "Bader charges", "method": {"name": "r²SCAN, with Bader's analysis of the density", "program": "our DFT code", "known_error": "In our tests on over 100 crystals, our DFT code's and VASP's mean charges of an element differed by 0.01 e in the median, and by about 0.3 e at most, in perchlorates, where our DFT code's match a calculation with all the electrons."}, "notes": ["Sites are numbered by element in the order of the structure's list, and are given only where an element's atoms differ by 0.05 e or more.", "A Bader charge is not an oxidation state: in a salt it's usually smaller, and in an alloy it also counts how the atoms share the space.", "Our own script averages the atoms' charges, and gives any maximum of the density on a bond between two like atoms of a non-metal or metalloid to those atoms.", "Electrons between the atoms, as in an electride, count as an atom's unless the density has a maximum there.", "The values leave out spin–orbit coupling."], "values": {"mean_charges_e": {"Ca": 1.15, "Mg": -1.66, "Pt": -2.95}, "charges_of_unlike_sites_e": {"Ca1": 1.27, "Ca2": 1.04, "Ca3": 1.19}, "mean_basin_volumes_Å3": {"Ca": 19.6, "Mg": 53.4, "Pt": 54.4}}, "structure": {"cell": {"a": 14.392}, "sites": [["Ca", "16e", 0.0928, 0.0928, 0.0928], ["Ca", "24f", 0.3037, 0, 0], ["Ca", "24g", 0.5583, 0.25, 0.25], ["Mg", "16e", 0.3273, 0.3273, 0.3273], ["Pt", "16e", 0.8887, 0.8887, 0.8887]], "relaxed_in": "r²SCAN", "starting_structure": "a guess, made by putting other elements into another crystal's structure, and relaxing or resizing it with learned potentials"}, "ground_state": {"method": "r²SCAN", "program": "our DFT code", "energy_above_hull_meV_per_atom": 9, "magnetic_order": "none"}, "run_times": {"this_property": ["Our DFT code, r²SCAN single point with Bader charges (24 atoms, 5×5×5 k-mesh): 14 s on 16 vCPUs (AMD EPYC)."]}}